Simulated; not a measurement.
{"material": "P6/mmm ScB₂(10-11) on Ia-3 Y₂O₃(110)", "family": "metals on semiconductors and insulators", "design": {"substrate": "Y2O3", "film": "ScB2", "fit": 1}, "method": "One abrupt interface between two stoichiometric slabs in vacuum, at 0 K, with the film strained to the substrate. Indices are on the axes of each space group's standard setting. Each crystal was relaxed beforehand in r²SCAN+rVV10 in VASP. The learned potential PET-MAD ranked its faces and endings, and with D3 chose the arrangement, and but for magnetic metals and some other magnets set the film's thinning and inner displacements and each slab's far face, which DFT holds as they are. r²SCAN+rVV10 in our DFT code (PAW, 480 eV, dipole correction) relaxed up to 6 Å on each side of the interface, and the same atoms of each slab alone, for up to three pairs of endings. The values are those of the pair with the highest work of separation less the cost of its two cuts, which is the potential's less what the bare slabs gain in DFT. Band edges are those of the unstrained bulk crystals in HSE06, plus any spin–orbit shift from r²SCAN in VASP, lined up by the atoms' potentials in each slab's middle, and followed to the interface along any field there.", "check_against_measurements": {"summary": "The barriers were compared with published measurements on 249 pairs, whatever face was measured and with a pair's two barriers related by its measured gap, and were 0.45 eV off for electrons and 0.53 for holes (root mean square), with the largest misses on wide gaps. Their differences between two substrates under one metal beat predicting none, though for electrons only narrowly without the gaps of over 5 eV, but those between two metals on one substrate didn't: they were 0.44 eV off against 0.38, though 70% of those measured at 0.2 eV or more had the right sign. The works were compared with those of 62 pairs, mostly from liquid drops on ceramics or glass and then raised by 28% (the median by which the solid metals' calculated surface energies exceed their liquids' measured surface tensions), and were 0.76 J/m² too high on average, most of all on nitrides, SiC and diamond, and their differences were worse than predicting none (1.04 against 0.54 J/m²). The dipole is unchecked. Where two metals' barriers were calculated to differ by 0.65 eV or more, the measured difference was typically a third of that, so a ranking of metals is the calculation's, and may not hold in real contacts. The 25 electron barriers that were calculated at 0.6 eV or less, with 1.5 eV or more for holes, were 0.5 eV too low on average. About a fifth of the library was added after this comparison: most of its magnets, ordered alloys and semimetals, every crystal of over 24 atoms, and those with Pr, Nd or a noble gas. Eleven electron barriers with those metals, seven of them Cr's, were then 0.77 eV off, or 0.43 without Cr on BN, which was 2.2 eV too low. Three more were stopped unfinished.", "properties": {"electron barrier": {"bar": "missed, with an error in a change of substrate of 0.63 eV, against a bar of 0.40 and 1.31 for predicting no change", "least_change_taken_as_resolved": "0.65 eV"}, "hole barrier": {"bar": "missed, with an error in a change of substrate of 0.80 eV, against a bar of 0.40 and 1.71 for predicting no change", "least_change_taken_as_resolved": "0.8 eV"}}, "failed": {"a barrier's change between two metals on one substrate": "an error of 0.44 eV, against a bar of 0.40 and 0.38 for predicting no change", "work of separation": "an error in a change of 1.04 J/m², against a bar of 0.45 and 0.54 for predicting no change"}}, "known_limit": "Against measurements of liquid metals on crystals with a gap, this method's works of separation did worse than predicting no change. They are those of ideal, clean faces, and can be many times the measured ones, above all on diamond, SiC and nitrides.", "warnings": ["Only those faces of Y₂O₃ that have small cells were tried, so it may have one of lower energy.", "Nothing tests how far the two crystals would react in time, or whether this interface could be grown. Other faces, endings or oxygen contents can give very different values."], "caution": "Some of these results are doubtful; see the notes after them.", "substrate": {"formula": "Y2O3", "space_group": "Ia-3", "lattice_lengths_A": [10.585, 10.585, 10.585], "face": "(110)", "cells_in_the_ending": 1, "outer_planes_before_relaxing": "Y₃O₃, YO₃ at 0.4 Å, YO₃ at 1.9 Å, Y₃O₂ at 2.2 Å", "on_the_relaxed_bare_face": "each element's outermost atom lies at a depth of 0.0 Å for O and 0.1 Å for Y", "hse06_gap_eV": 5.68, "r2scan_rvv10_gap_without_spin_orbit_coupling_eV": 4.61, "spin_orbit_coupling_included": true, "bare_ionisation_energy_eV": 5.93, "bare_electron_affinity_eV": 0.25}, "film": {"formula": "ScB2", "space_group": "P6/mmm", "lattice_lengths_A": [3.143, 3.143, 3.53], "face": "(10-11)", "cells_in_the_ending": 1, "outer_planes_before_relaxing": "B, Sc at 0.4 Å, B at 0.7 Å, B at 2.2 Å", "on_the_relaxed_bare_face": "each element's outermost atom lies at a depth of 0.0 Å for B and 0.0 Å for Sc", "note": "The lattice lengths are the unstrained crystal's, and the bare levels the strained film's.", "bare_work_function_eV": 3.79}, "fit": "6 cells of ScB₂(10-11) on 1 of Y₂O₃(110), with [2-1-1-3] along [1-1-1], in 79.2 Å² and 208 atoms; the film is strained by −2.8% and −3.0% in the plane and +0.6% along its normal", "values": {"electron_barrier_eV": 1.51, "hole_barrier_eV": 4.17, "work_of_separation_J_per_m2": 1.56, "shortest_distance_across_A": 1.51, "interface_dipole_eV": 2.03}, "standard_errors": {}, "definitions": {"electron_barrier_eV": "The substrate's conduction edge less the Fermi level.", "hole_barrier_eV": "The Fermi level less the substrate's valence edge.", "work_of_separation_J_per_m2": "The energy to part the interface into two relaxed slabs, with the film still strained.", "shortest_distance_across_A": "The shortest distance between an atom of the substrate and one of the film.", "interface_dipole_eV": "How far joining raises the film's levels against the substrate's, from where a common vacuum level puts them."}, "search": ["the learned potential PET-MAD, with D3's dispersion, relaxed 64 placings of 2 pairs of endings, and has a work of separation of 1.84 J/m² for this one", "Y₂O₃ ends, before relaxing and in one cell of its face, in Y₃O₃, YO₃ at 0.4 Å, YO₃ at 1.9 Å, Y₃O₂ at 2.2 Å", "ScB₂ ends, before relaxing and in one cell of its face, in B, Sc at 0.4 Å, B at 0.7 Å, B at 2.2 Å"], "other_endings": ["in the same DFT with Y₂O₃ ending in YO₃, Y₃O₂ at 0.4 Å, O at 0.6 Å, Y₃O₃ at 2.1 Å, which ranks 0.10 J/m² behind: electron barrier 1.32 eV, hole barrier 4.35 eV, dipole +2.05 eV and work of separation 1.46 J/m², with a bare ionisation energy of 6.09 eV for Y₂O₃ and B–O nearest across (its joined cell's furthest atom, of O, moved 1.51 Å; less sure, for a rearranged joined cell and the start of a reaction or of mixing)"], "bonding": "shortest distance across 1.51 Å (B–O, the film's atom first); contacts within 1.17 times their covalent radii and 0.7 Å of both atoms' shortest: B–O 1.3 per nm² at 1.51 Å, Sc–O 3.8 per nm² at 2.16–2.23 Å, B–Y 7.6 per nm² at 2.64–3.04 Å, Sc–Y 1.3 per nm² at 3.14 Å", "structure": {"cell_A": [[9.167, 0.0, 0.0], [-3.056, 8.643, 0.0], [0.0, 0.0, 44.8]], "symbols": "O Y O O Y Y O O Y O Y O O O Y Y O O O Y O Y O O Y Y O O Y O Y O O O Y Y O O O Y O Y O O Y Y O O Y O Y O O O Y Y O O O Y O Y O O Y Y O O Y O Y O O O Y Y O O O Y O Y O O Y Y O O Y O Y O O O Y Y O O O Y B Sc B B Sc B B Sc B B Sc B B Sc B B Sc B B Sc B B Sc B B Sc B B Sc B B Sc B B Sc B B Sc B B Sc B B Sc B B Sc B B Sc B B Sc B B Sc B B Sc B B Sc B B Sc B B Sc B B Sc B B Sc B B Sc B B Sc B B Sc B B Sc B B Sc B B Sc B B Sc B B Sc B B Sc B B Sc B B Sc B", "substrate_atoms": 100, "positions_from_the_learned_potential_A": [[0.86, 4.26, 7.1], [4.31, 0.22, 7.29], [3.83, 2.34, 7.16], [6.65, 5.92, 7.32], [1.54, 2.23, 7.47], [4.61, 6.53, 7.5], [2.45, 6.98, 7.36], [-0.66, 1.96, 7.67], [-1.24, 4.17, 7.64], [2.27, 0.02, 7.71], [1.72, 5.35, 8.81], [5.25, 7.83, 9.04], [5.25, 0.82, 9.11], [4.04, 5.23, 9.09], [4.41, 3.0, 9.2], [-1.72, 7.27, 9.12], [6.6, 3.38, 9.34], [2.09, 3.11, 9.39], [-0.47, 5.4, 9.34], [7.48, 1.26, 9.45], [-0.73, 8.54, 10.76], [4.38, 6.63, 10.88], [2.06, 6.44, 10.83], [-0.46, 2.31, 11.02], [-1.51, 4.33, 11.1], [4.58, 0.0, 11.11], [6.59, 6.34, 11.16], [4.05, 2.21, 11.33], [1.74, 2.03, 11.33], [6.85, 0.08, 11.42], [-1.33, 7.42, 12.72], [6.58, 3.24, 12.8], [4.05, 5.59, 12.8], [-0.47, 5.26, 12.88], [1.73, 5.68, 12.96], [7.84, 1.36, 12.96], [2.06, 3.47, 13.04], [0.86, 7.84, 13.11], [0.86, 0.81, 13.12], [4.38, 3.38, 13.2], [3.92, 8.64, 14.51], [7.44, 4.46, 14.59], [-2.33, 6.71, 14.59], [3.78, 1.84, 14.75], [4.58, 6.48, 14.83], [1.53, 2.16, 14.83], [-0.73, 2.48, 14.91], [2.33, 6.25, 15.07], [1.73, 8.5, 15.07], [5.25, 4.33, 15.15], [7.84, 0.94, 16.46], [2.19, 3.52, 16.54], [-0.86, 5.12, 16.55], [0.99, 0.85, 16.62], [-1.73, 7.28, 16.7], [4.38, 2.96, 16.7], [0.47, 7.7, 16.78], [5.12, 7.38, 16.86], [5.64, 1.08, 16.87], [1.33, 5.54, 16.95], [5.38, 4.23, 18.25], [1.33, 2.3, 18.33], [8.17, 2.12, 18.34], [2.58, 6.62, 18.49], [4.58, 0.0, 18.57], [-1.53, 4.32, 18.57], [3.53, 2.02, 18.65], [-2.06, 6.52, 18.81], [4.78, 6.34, 18.82], [0.73, 4.41, 18.89], [4.8, 3.1, 20.21], [0.45, 7.57, 20.32], [0.99, 1.24, 20.29], [5.62, 0.92, 20.4], [7.83, 1.37, 20.43], [1.73, 5.66, 20.42], [5.11, 7.78, 20.52], [6.99, 3.55, 20.63], [3.88, 5.09, 20.63], [-1.78, 7.7, 20.66], [0.9, 4.37, 22.03], [4.3, 0.05, 21.99], [3.8, 2.28, 22.12], [6.81, 6.18, 22.28], [1.52, 2.19, 22.27], [4.55, 6.5, 22.33], [2.34, 6.87, 22.43], [-0.66, 2.02, 22.5], [-1.34, 4.24, 22.62], [2.17, 0.01, 22.7], [1.81, 5.29, 23.95], [5.12, 7.99, 23.8], [5.46, 1.0, 25.35], [4.12, 5.11, 24.11], [4.25, 2.95, 24.18], [-1.93, 7.34, 24.11], [6.4, 3.17, 23.92], [1.88, 3.03, 24.34], [-0.29, 5.74, 24.34], [7.64, 1.38, 24.36], [4.49, 0.62, 37.7], [0.21, 7.21, 37.63], [2.48, 8.01, 37.21], [3.55, 8.39, 35.75], [4.29, 0.55, 35.33], [-0.04, 7.12, 35.04], [0.96, 7.48, 33.57], [3.25, 8.28, 33.22], [4.0, 0.45, 32.86], [5.02, 0.81, 31.41], [0.68, 7.37, 31.05], [2.96, 8.18, 30.7], [-0.62, 8.54, 29.27], [4.73, 0.7, 28.93], [0.38, 7.26, 28.52], [1.38, 7.62, 27.06], [-0.9, 8.47, 26.85], [4.46, 0.62, 26.4], [2.45, 6.38, 37.7], [1.23, 4.33, 37.63], [3.49, 5.13, 37.21], [4.57, 5.51, 35.75], [2.25, 6.31, 35.33], [0.98, 4.24, 35.04], [1.97, 4.59, 33.57], [4.27, 5.4, 33.22], [1.96, 6.21, 32.86], [2.98, 6.57, 31.41], [1.69, 4.5, 31.04], [3.99, 5.31, 30.71], [0.41, 5.66, 29.23], [2.69, 6.45, 28.9], [1.39, 4.38, 28.48], [2.42, 4.76, 27.05], [0.01, 5.59, 26.47], [2.39, 6.38, 26.51], [-0.1, 0.62, 37.7], [4.79, 7.21, 37.63], [-2.11, 8.01, 37.21], [-1.04, 8.39, 35.75], [8.88, 0.55, 35.33], [4.54, 7.12, 35.04], [5.54, 7.48, 33.57], [-1.34, 8.28, 33.22], [8.58, 0.45, 32.86], [0.43, 0.81, 31.41], [5.26, 7.38, 31.05], [-1.62, 8.19, 30.71], [3.96, 8.53, 29.25], [0.14, 0.72, 28.91], [4.96, 7.25, 28.53], [5.98, 7.63, 27.09], [3.68, 8.39, 26.75], [-0.07, 0.61, 26.5], [3.47, 3.5, 37.7], [2.24, 1.45, 37.63], [4.51, 2.25, 37.21], [5.59, 2.63, 35.75], [3.27, 3.43, 35.33], [1.99, 1.36, 35.04], [2.99, 1.71, 33.57], [5.29, 2.52, 33.22], [2.98, 3.33, 32.86], [4.0, 3.69, 31.41], [2.71, 1.62, 31.06], [5.01, 2.42, 30.71], [1.44, 2.79, 29.24], [3.71, 3.61, 28.95], [2.43, 1.53, 28.53], [3.48, 1.9, 27.1], [1.22, 2.69, 26.35], [3.56, 3.52, 26.65], [-2.13, 6.38, 37.7], [5.81, 4.33, 37.63], [-1.09, 5.13, 37.21], [-0.02, 5.51, 35.75], [6.84, 6.31, 35.33], [5.56, 4.24, 35.04], [6.56, 4.59, 33.57], [-0.32, 5.4, 33.22], [6.55, 6.21, 32.86], [-1.61, 6.57, 31.41], [6.28, 4.5, 31.05], [-0.59, 5.3, 30.7], [4.99, 5.66, 29.26], [-1.89, 6.46, 28.94], [5.98, 4.41, 28.53], [7.0, 4.76, 27.08], [4.63, 5.55, 26.23], [-2.19, 6.39, 26.59], [-1.12, 3.5, 37.7], [6.83, 1.45, 37.63], [-0.07, 2.25, 37.21], [1.0, 2.63, 35.75], [7.86, 3.43, 35.33], [6.58, 1.36, 35.04], [7.58, 1.71, 33.57], [0.7, 2.52, 33.22], [7.56, 3.33, 32.86], [-0.59, 3.69, 31.41], [7.3, 1.61, 31.05], [0.42, 2.42, 30.69], [6.01, 2.78, 29.26], [-0.86, 3.58, 28.91], [7.0, 1.49, 28.54], [8.06, 1.87, 27.03], [5.79, 2.7, 26.79], [-1.11, 3.48, 26.55]], "relaxed_positions_A": [[0.86, 4.26, 7.1], [4.31, 0.22, 7.29], [3.83, 2.34, 7.16], [6.65, 5.92, 7.32], [1.54, 2.23, 7.47], [4.61, 6.53, 7.5], [2.45, 6.98, 7.36], [-0.66, 1.96, 7.67], [-1.24, 4.17, 7.64], [2.27, 0.02, 7.71], [1.72, 5.35, 8.81], [5.25, 7.83, 9.04], [5.25, 0.82, 9.11], [4.04, 5.23, 9.09], [4.41, 3.0, 9.2], [-1.72, 7.27, 9.12], [6.6, 3.38, 9.34], [2.09, 3.11, 9.39], [-0.47, 5.4, 9.34], [7.48, 1.26, 9.45], [-0.73, 8.54, 10.76], [4.38, 6.63, 10.88], [2.06, 6.44, 10.83], [-0.46, 2.31, 11.02], [-1.51, 4.33, 11.1], [4.58, 0.0, 11.11], [6.59, 6.34, 11.16], [4.05, 2.21, 11.33], [1.74, 2.03, 11.33], [6.85, 0.08, 11.42], [-1.33, 7.42, 12.72], [6.58, 3.24, 12.8], [4.05, 5.59, 12.8], [-0.47, 5.26, 12.88], [1.73, 5.68, 12.96], [7.84, 1.36, 12.96], [2.06, 3.47, 13.04], [0.86, 7.84, 13.11], [0.86, 0.81, 13.12], [4.38, 3.38, 13.2], [3.92, 8.64, 14.51], [7.44, 4.46, 14.59], [-2.33, 6.71, 14.59], [3.78, 1.84, 14.75], [4.58, 6.48, 14.83], [1.53, 2.16, 14.83], [-0.73, 2.48, 14.91], [2.33, 6.25, 15.07], [1.73, 8.5, 15.07], [5.25, 4.33, 15.15], [7.84, 0.94, 16.46], [2.19, 3.52, 16.54], [-0.86, 5.12, 16.55], [0.99, 0.85, 16.62], [-1.73, 7.28, 16.7], [4.38, 2.96, 16.7], [0.47, 7.7, 16.78], [5.12, 7.38, 16.86], [5.64, 1.08, 16.87], [1.33, 5.54, 16.95], [5.38, 4.23, 18.25], [1.33, 2.3, 18.33], [8.17, 2.12, 18.34], [2.58, 6.62, 18.49], [4.58, 0.0, 18.57], [-1.53, 4.32, 18.57], [3.53, 2.02, 18.65], [-2.06, 6.52, 18.81], [4.78, 6.34, 18.82], [0.73, 4.41, 18.89], [4.81, 3.1, 20.23], [0.45, 7.58, 20.29], [0.99, 1.24, 20.27], [5.63, 0.92, 20.37], [7.84, 1.38, 20.45], [1.73, 5.66, 20.43], [5.11, 7.79, 20.49], [7.0, 3.56, 20.61], [3.89, 5.1, 20.6], [-1.78, 7.7, 20.68], [0.92, 4.36, 22.01], [4.3, 0.05, 21.98], [3.79, 2.27, 22.09], [6.8, 6.19, 22.26], [1.53, 2.19, 22.3], [4.55, 6.5, 22.34], [2.33, 6.86, 22.39], [-0.65, 2.03, 22.49], [-1.32, 4.26, 22.64], [2.17, 0.0, 22.66], [1.83, 5.3, 23.93], [5.11, 8.03, 23.74], [5.46, 1.01, 25.4], [4.11, 5.12, 24.08], [4.25, 2.94, 24.18], [-1.95, 7.37, 24.12], [6.37, 3.12, 23.8], [1.89, 3.04, 24.32], [-0.29, 5.75, 24.29], [7.65, 1.41, 24.37], [4.42, 0.61, 37.75], [0.15, 7.19, 37.68], [2.41, 8.0, 37.26], [3.49, 8.37, 35.8], [4.23, 0.53, 35.38], [-0.1, 7.1, 35.09], [0.89, 7.46, 33.62], [3.19, 8.27, 33.27], [3.94, 0.43, 32.91], [4.95, 0.79, 31.46], [0.62, 7.36, 31.08], [2.9, 8.16, 30.74], [-0.66, 8.53, 29.31], [4.7, 0.69, 28.95], [0.35, 7.26, 28.57], [1.38, 7.62, 27.12], [-0.91, 8.47, 26.88], [4.46, 0.62, 26.46], [2.39, 6.37, 37.75], [1.16, 4.31, 37.68], [3.43, 5.11, 37.26], [4.5, 5.49, 35.8], [2.19, 6.3, 35.38], [0.91, 4.22, 35.09], [1.91, 4.58, 33.62], [4.2, 5.38, 33.27], [1.9, 6.19, 32.91], [2.92, 6.55, 31.46], [1.64, 4.48, 31.08], [3.93, 5.29, 30.74], [0.37, 5.65, 29.28], [2.66, 6.44, 28.92], [1.37, 4.37, 28.53], [2.42, 4.75, 27.11], [-0.03, 5.59, 26.42], [2.38, 6.37, 26.53], [-0.16, 0.61, 37.75], [4.73, 7.19, 37.68], [-2.17, 8.0, 37.26], [-1.1, 8.37, 35.8], [8.81, 0.53, 35.38], [4.48, 7.1, 35.09], [5.48, 7.46, 33.62], [-1.4, 8.27, 33.27], [8.52, 0.43, 32.91], [0.37, 0.79, 31.46], [5.21, 7.36, 31.09], [-1.68, 8.17, 30.75], [3.92, 8.52, 29.29], [0.11, 0.71, 28.93], [4.93, 7.25, 28.58], [5.97, 7.63, 27.17], [3.66, 8.39, 26.76], [-0.08, 0.6, 26.52], [3.41, 3.49, 37.75], [2.18, 1.43, 37.68], [4.45, 2.23, 37.26], [5.52, 2.61, 35.8], [3.21, 3.41, 35.38], [1.93, 1.34, 35.09], [2.93, 1.7, 33.62], [5.22, 2.5, 33.27], [2.92, 3.31, 32.91], [3.93, 3.67, 31.46], [2.66, 1.61, 31.09], [4.95, 2.41, 30.74], [1.4, 2.78, 29.29], [3.67, 3.6, 28.98], [2.4, 1.52, 28.58], [3.47, 1.9, 27.16], [1.21, 2.68, 26.34], [3.56, 3.51, 26.66], [-2.2, 6.37, 37.75], [5.75, 4.31, 37.68], [-1.15, 5.11, 37.26], [-0.08, 5.49, 35.8], [6.78, 6.3, 35.38], [5.5, 4.22, 35.09], [6.5, 4.58, 33.62], [-0.38, 5.38, 33.27], [6.48, 6.19, 32.91], [-1.67, 6.55, 31.46], [6.23, 4.48, 31.09], [-0.65, 5.29, 30.73], [4.96, 5.66, 29.32], [-1.93, 6.45, 28.97], [5.95, 4.4, 28.57], [6.99, 4.76, 27.13], [4.59, 5.54, 26.22], [-2.18, 6.4, 26.62], [-1.18, 3.49, 37.75], [6.77, 1.43, 37.68], [-0.13, 2.23, 37.26], [0.94, 2.61, 35.8], [7.79, 3.41, 35.38], [6.52, 1.34, 35.09], [7.51, 1.7, 33.62], [0.64, 2.5, 33.27], [7.5, 3.31, 32.91], [-0.65, 3.67, 31.46], [7.25, 1.6, 31.08], [0.37, 2.41, 30.73], [5.98, 2.77, 29.3], [-0.89, 3.58, 28.93], [6.97, 1.48, 28.57], [8.05, 1.87, 27.09], [5.78, 2.69, 26.82], [-1.12, 3.47, 26.56]], "largest_force_eV_per_A": 0.019}, "notes_on_the_results": {"warnings": ["The joined cell has rearranged, moving an atom of O in Y₂O₃ by 1.4 Å, and another search could end elsewhere."]}, "run_times": ["structure search with the learned potential PET-MAD and D3 (208 atoms): 707 s on 16 vCPUs (AMD EPYC).", "r²SCAN+rVV10 potentials and edges of a bulk crystal in our DFT code (40 atoms): 9 s on 16 vCPUs (AMD EPYC).", "HSE06 band edges of a bulk crystal in our DFT code (40 atoms): 12 s on 60 vCPUs (AMD EPYC).", "r²SCAN+rVV10 relaxation of a slab in our DFT code, 5 runs (100 to 208 atoms): 50 to 562 s each on 16 vCPUs (AMD EPYC, Intel Xeon).", "r²SCAN+rVV10 single point of a slab in our DFT code, 5 runs (100 to 208 atoms): 89 to 754 s each on 16 vCPUs (Intel Xeon)."]}